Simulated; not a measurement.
{"film": "amorphous In–Ga–Zn oxide (In:Ga:Zn = 3:1:2)", "defect": "one F in place of an O", "series": "F atoms in place of O in amorphous In–Ga–Zn oxide (In:Ga:Zn = 3:1:2), from site to site", "method": "Plane-wave PAW DFT in our DFT code, at the one k-point (¼, ¼, ¼) and at the film's own fixed lattice. r²SCAN found the structures, with the middle of a smooth cutoff at 330 eV in the searches and then at 540 eV. HSE06, DD-PBE0 and HISS are single points at those structures, at 510 eV. DD-PBE0 has 1/ε∞ = 0.26 of exact exchange, by the film's calculated ε∞, and HISS is a double range-separated hybrid. An even number of electrons was relaxed without spin, and then tested for a lower magnetic state in r²SCAN, but not in the hybrids. \"HSE06, relaxed\" is no single point, but has each structure converged again in HSE06. At each charge DFT relaxed starting structures about the site. Where a first round of those gave a form of the wanted sort, with an even number of electrons, a learned potential proposed more. The lowest form of that sort was taken, which needn't be the lowest in the cell. Where hops were searched, it then settled, step by step, into any lower minimum that it reaches with its charge kept, either over less than 0.2 eV or, if that minimum is no hop away, by a way no higher than its lowest hop. The film wasn't annealed about it. At +1 it's the ion F⁻ at the chosen O's site, or within 2.5 Å of it. At −1, r²SCAN searched for a form that traps two further electrons on metals, of which one lies within 4.2 Å of that site or of the ion. Where there is none, or the level (+1/−1) lies over the conduction edge, it's a shallow donor as far as this search shows, and any such trap is at most metastable. Its starts had the ion at or beside its site, so that form and level are for an ion that has had no time to diffuse away. Parting into a neutral vacancy and a distant ion is often lower, and is estimated apart, where both were calculated. That adds the vacancy's formation energy to that of the added ion that is its cell's lowest in r²SCAN, with no interaction or barrier. Charge 0 wasn't searched, since all three traps of one electron that we tested gave it to the band in a larger cell. A hop moves the defect by over 1.5 Å, or changes which anions are bonded to each other. It keeps its charge all the way, and in r²SCAN has a barrier back of at least 0.15 eV. Ways on which the charge leaves for a band weren't aimed at, and don't count. A move of under 2.5 Å counts only if the ion both loses a metal and gains one. Changing places with an O was hardly searched. A hop may only cross the void that it's in, and leaving that can take several times as much, so the lowest doesn't show how mobile it is. Its hops were aimed at places between the film's atoms. Most leave its own site vacant, though an O may move in. Those by way of a second vacancy, which may be far lower, weren't searched. A hop's barrier is r²SCAN's highest saddle over the start, with no zero-point energy or correction for images. Where it has several, those within 0.1 eV of that one were tested too, and some lower ones, as where its prefactor is large. Its rate adds the waiting time over any of them that lengthens the wait by a quarter or more in some method. An untested one may still be the slowest. A rate is along that one way, and counts no time in any minimum but the start. A hop's end may fall further. A single hop may be undone, so these aren't the activation energies of diffusion. Climbing-image nudged elastic bands (NEBs) ran towards the likeliest neighbouring minima. A saddle was sought at each hump, and any that converged was relaxed down both sides, until saddles, or NEBs with no hump, joined the two ends, or a few rounds had run. The lowest hops found are given, with each sort of end in turn. Rates are from harmonic transition-state theory with quantum modes and no thermal expansion, times Skodje and Truhlar's tunnelling factor for a parabolic barrier. A prefactor is one saddle's rate divided by exp(−barrier/kT), so it includes the zero-point energy, which the barrier leaves out. Every method's rate has r²SCAN's prefactor, in which any other mode within 15 cm⁻¹ of zero counts as 15. The modes are the whole cell's, at the lower cutoff. Structures and charges are r²SCAN's. A way that was still unjoined after a few rounds of NEBs was dropped, unless those put it under every joined hop, in which case more were run. In, Ga and Zn count as bonded to O, F or N within 2.65, 2.35 and 2.5 Å, and to Cl within 0.35 more. Two anions are bonded within 2.1 Å, or 2.3 with Cl. A metal's count of O leaves out an added O₂. Its bond to O is broken or made if it passes that length by 0.15 Å on both sides.", "film's_making": "The film is modelled by 7 cubic, periodic and stoichiometric cells of 168 atoms, with no surface and no hydrogen of their own. A learned potential cooled each from a melt, at 10 K/ps from 1,900 to 700 K, at no pressure. 1 more of this film's cells was dropped for beginning to crystallise. r²SCAN relaxed the cells to zero pressure, though a cube keeps a shear stress of about 1 GPa, and aged them: it put a vacancy (neutral, and +2) or a proton at each O, or a hydride beside each metal atom, relaxed, undid that and relaxed again, and kept any form that was over 0.04 eV lower with no O–O or metal–metal bond. A wider search can still find lower ones. A sputtered or ALD film isn't made so, and its structure may differ.", "known_errors": "At 14 sites of seven such defects in two compositions, r²SCAN's search was repeated with about twice the starts and paths. Two, of F and Cl in an O's place, found lower starts and hadn't ended. Of the others' 14 lowest barriers, eight stayed within 0.05 eV, and six fell, by 3 to 23%, so a lower hop is often missed. Converged again in cells four times as large, in r²SCAN at the lower cutoff, 13 barriers moved by 0.06 eV (root mean square; 4% of their mean), and one of them by about 20%. Another, which moves 26 atoms, didn't converge there. At the same structures, 94 r²SCAN barriers, none of them O₂'s, differed in VASP by 0.05 eV (root mean square; 4% of their mean), and the oxide ion's by 9%. Against the RPA at the same structures, 131 barriers of F, Cl, N₂ and the oxide ion differed by 8% in r²SCAN, 4% in HSE06, 5% in DD-PBE0 and 14% in HISS (root mean squares, over their mean of 1.3 eV). These defects' prefactors weren't tested, and nor was the harmonic approximation.", "lab_check": "We know of no measured barrier or rate that is surely this defect's, so these values are unchecked.", "cell": {"atoms": "In36 Ga12 Zn24 O96", "side_Å": 12.86, "film's_density_g/cm³": 6.19}, "site": "cell 6, site 90 (In3), an O that was chosen at random, apart from its cell's others", "charges": [{"charge": "+1", "start": {"it_is": "a fluoride ion", "its_anions": [{"atom": "F", "its_metals_(and_how_many_O_each_has)": "In at 2.22 Å (4 O), In at 2.22 Å (4 O), In at 2.40 Å (4 O)", "Bader_charge_e": -0.79}]}, "search": "18 relaxations at neighbouring places, 7 NEBs and 9 saddles, some of which may be the same", "hops": [{"hop": "F moves to another place", "its_move_Å": 3.0, "its_metals": {"kept": "none", "lost": "In3", "gained": "InGaZn"}, "from_its_site_at_the_start_and_the_end_Å": [0.2, 2.9], "an_O_ends_within_1_Å_of_where_it_was": false, "saddles_on_the_way": 1, "film's_change": {"furthest_move": "F by 3.00 Å", "move_over_0.5_Å": "1 F, 1 Zn, 2 O and 1 In", "bonds_broken": "3 In–O and 1 Zn–O", "bonds_made": "2 In–O and 1 Zn–O"}, "saddle": {"its_unstable_mode_moves_most": "F", "its_anions": [{"atom": "F", "its_metals_(and_how_many_O_each_has)": "Zn at 1.96 Å (4 O)", "Bader_charge_e": -0.81}], "atoms_within_3.5_Å_of_the_moving_F_xyz": "F 0.00 0.00 0.00; Zn -0.35 -0.86 -1.73; O -1.89 0.55 -1.68; O 1.61 -1.16 -2.07; O 0.48 -2.20 1.86; Ga -2.91 0.31 -0.15; In -1.25 -2.57 0.87; O -0.46 -2.79 -1.05; In 2.82 0.39 -1.31; O 3.26 -0.49 0.44; O -2.97 -1.38 0.60; Zn 2.68 0.04 2.21", "imaginary_wavenumber_cm⁻¹": 139}, "end": {"it_is": "a fluoride ion", "its_anions": [{"atom": "F", "its_metals_(and_how_many_O_each_has)": "Ga at 1.99 Å (4 O), In at 2.32 Å (5 O), Zn at 2.48 Å (4 O)", "Bader_charge_e": -0.8}]}, "end_over_the_start_eV": {"r²SCAN": 1.28, "HSE06": 1.22, "DD-PBE0": 1.21, "HISS": 1.21, "HSE06, relaxed": 1.18}, "barrier_eV": {"r²SCAN": 1.78, "HSE06": 1.69, "DD-PBE0": 1.69, "HISS": 1.71, "HSE06, relaxed": 1.67}, "barrier's_range_across_methods": {"eV": 0.11, "percent_of_their_mean": 6}, "zero-point_change_eV": 0.01, "rates": {"100 °C": {"prefactor_THz": 11.0, "log10_of_the_rate_per_second": {"r²SCAN": -11.0, "HSE06": -9.7, "DD-PBE0": -9.8, "HISS": -10.1, "HSE06, relaxed": -9.5}, "range_in_decades": 1.5}, "250 °C": {"prefactor_THz": 13.0, "log10_of_the_rate_per_second": {"r²SCAN": -4.1, "HSE06": -3.1, "DD-PBE0": -3.2, "HISS": -3.4, "HSE06, relaxed": -3.0}, "range_in_decades": 1.1}, "400 °C": {"prefactor_THz": 13.0, "log10_of_the_rate_per_second": {"r²SCAN": -0.2, "HSE06": 0.5, "DD-PBE0": 0.5, "HISS": 0.3, "HSE06, relaxed": 0.6}, "range_in_decades": 0.8}}}], "barriers_of_the_other_hops_that_were_found,_in_r²SCAN_at_the_lower_cutoff_eV": [2.09, 2.67, 3.13]}], "note_on_the_runs": "A run of rough relaxations has up to four, with the time of all and the steps of the longest.", "run_times": ["rough r²SCAN relaxations of a search, in our DFT code, 5 runs (168 atoms): 479 to 2,559 s each on 4 vCPUs (AMD EPYC, Intel Xeon).", "rough r²SCAN bands, with their saddles and descents, in our DFT code, 7 runs (168 atoms): 525 to 8,304 s each on 4 vCPUs (AMD EPYC, Intel Xeon).", "r²SCAN saddle search and single point, in our DFT code (168 atoms): 474 s on 8 vCPUs (Intel Xeon).", "single points in HSE06, DD-PBE0, HISS, with the search for lower states, in our DFT code, 2 runs (168 atoms): 54 to 55 s each on one H100.", "HSE06 saddle search and single point, in our DFT code (168 atoms): 32 s on one H100.", "r²SCAN relaxation and single point, in our DFT code (168 atoms): 167 s on 8 vCPUs (AMD EPYC).", "HSE06 relaxation and single point, in our DFT code (168 atoms): 26 s on one H100.", "the whole cell's rough r²SCAN force constants, by finite differences, in our DFT code, 2 runs (168 atoms): 208 to 211 s each on one H100."]}